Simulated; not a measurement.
{"material": "P2/c InTaO₄(110) on Fddd Sc₂S₃(001)", "family": "junctions of semiconductors and insulators", "design": {"substrate": "Sc2S3", "film": "InTaO4", "fit": 1}, "method": "One abrupt interface between two stoichiometric slabs in vacuum, at 0 K, with the film strained to the substrate. Indices are on the axes of each space group's standard setting. Each crystal was relaxed beforehand in r²SCAN+rVV10 in VASP. The learned potential PET-MAD ranked its faces and endings, and with D3 chose the arrangement, and but for magnetic metals and some other magnets set the film's thinning and inner displacements and each slab's far face, which DFT holds as they are. r²SCAN+rVV10 in our DFT code (PAW, 480 eV, dipole correction) relaxed up to 6 Å on each side of the interface, and the same atoms of each slab alone, for up to three pairs of endings. The values are those of the pair with the highest work of separation less the cost of its two cuts, which is the potential's less what the bare slabs gain in DFT. Band edges are those of the unstrained bulk crystals in HSE06, plus any spin–orbit shift from r²SCAN in VASP, lined up by the atoms' potentials in each slab's middle, and followed to the interface along any field there.", "check_against_measurements": {"summary": "The valence offsets were compared with published measurements on 103 pairs, whatever face was measured, and the conduction offsets on 40, many of them derived from measured gaps. They were 0.91 and 0.93 eV off (root mean square). Half of the valence offsets were within 0.38 eV, but 19 missed by over 1 eV, and the worst by 3.9 eV. Sorted afterwards, those with a face that is said to be made neutral by a partly filled plane, or with a warning of a field, did no better than predicting no change, and those with a gap of over 6 eV were about 1.2 eV off. The work and the dipole are unchecked. About a fifth of the library was added after this comparison: most of its magnets, ordered alloys and semimetals, every crystal of over 24 atoms, and those with Pr, Nd or a noble gas.", "properties": {"valence offset": {"bar": "missed, with a mean error in a change of 0.92 eV, against a bar of 0.35 and 1.76 for predicting no change", "least_change_taken_as_resolved": "0.95 eV"}, "conduction offset": {"bar": "missed, with a mean error in a change of 0.70 eV, against a bar of 0.35 and 1.42 for predicting no change", "least_change_taken_as_resolved": "0.95 eV"}}}, "known_limit": "Our DFT code often warns that a k-mesh, which is shifted off Γ, lacks the crystal's symmetry. For 107 bulk crystals with that warning, the HSE06 gaps were within 0.1 eV of VASP's. Its effect on the slabs is untested.", "warnings": ["Nothing tests how far the two crystals would react in time, or whether this interface could be grown. Other faces, endings or oxygen contents can give very different values."], "caution": "Some of these results are doubtful; see the notes after them.", "substrate": {"formula": "Sc2S3", "space_group": "Fddd", "lattice_lengths_A": [7.385, 10.382, 22.053], "face": "(001)", "cells_in_the_ending": 1, "outer_planes_before_relaxing": "ScS₂, Sc₂S₂ at 1.8 Å", "on_the_relaxed_bare_face": "each element's outermost atom lies at a depth of 0.0 Å for S and 0.3 Å for Sc", "hse06_gap_eV": 1.93, "r2scan_rvv10_gap_without_spin_orbit_coupling_eV": 1.31, "spin_orbit_coupling_included": false, "bare_ionisation_energy_eV": 6.01, "bare_electron_affinity_eV": 4.08}, "film": {"formula": "InTaO4", "space_group": "P2/c", "lattice_lengths_A": [4.837, 5.782, 5.162], "face": "(110)", "cells_in_the_ending": 1, "outer_planes_before_relaxing": "InTaO₂, O₂ at 0.8 Å, O₂ at 2.0 Å, InTaO₂ at 2.7 Å", "on_the_relaxed_bare_face": "each element's outermost atom lies at a depth of 0.0 Å for O, 0.7 Å for In and 0.8 Å for Ta", "note": "The lattice lengths are the unstrained crystal's, and the bare levels the strained film's.", "hse06_gap_eV": 5.36, "r2scan_rvv10_gap_without_spin_orbit_coupling_eV": 4.31, "spin_orbit_coupling_included": true, "bare_ionisation_energy_eV": 8.24, "bare_electron_affinity_eV": 2.88}, "fit": "2 cells of InTaO₄(110) on 2 of Sc₂S₃(001), with [1-10] along [100], in 76.7 Å² and 200 atoms; the film is strained by +0.8% and −2.2% in the plane and +0.9% along its normal", "values": {"valence_offset_eV": -2.18, "conduction_offset_eV": 1.25, "work_of_separation_J_per_m2": 0.87, "shortest_distance_across_A": 2.03, "interface_dipole_eV": 0.05, "alignment": "straddling (type I), with the lower conduction edge in Sc₂S₃ and the higher valence edge in Sc₂S₃"}, "standard_errors": {}, "definitions": {"valence_offset_eV": "The film's valence edge less the substrate's.", "conduction_offset_eV": "The film's conduction edge less the substrate's.", "work_of_separation_J_per_m2": "The energy to part the interface into two relaxed slabs, with the film still strained.", "shortest_distance_across_A": "The shortest distance between an atom of the substrate and one of the film.", "interface_dipole_eV": "How far joining raises the film's levels against the substrate's, from where a common vacuum level puts them."}, "search": ["the learned potential PET-MAD, with D3's dispersion, relaxed 32 placings, and has a work of separation of 0.89 J/m² for this one", "Sc₂S₃ ends, before relaxing and in one cell of its face, in ScS₂, Sc₂S₂ at 1.8 Å", "InTaO₄ ends, before relaxing and in one cell of its face, in InTaO₂, O₂ at 0.8 Å, O₂ at 2.0 Å, InTaO₂ at 2.7 Å"], "other_endings": [], "bonding": "shortest distance across 2.03 Å (O–Sc, the film's atom first); contacts within 1.17 times their covalent radii and 0.7 Å of both atoms' shortest: O–Sc 3.9 per nm² at 2.03–2.40 Å, In–S 2.6 per nm² at 2.51–2.56 Å, Ta–S 2.6 per nm² at 2.79–2.94 Å", "structure": {"cell_A": [[-4.281, 6.018, 0.0], [-8.46, -6.018, 0.0], [0.0, 0.0, 53.76]], "symbols": "Sc S S Sc S S Sc S S Sc Sc S S Sc S S Sc S S Sc Sc S S Sc S S Sc S S Sc Sc S S Sc S S Sc S S Sc Sc S S Sc S S Sc S S Sc Sc S S Sc S S Sc S S Sc Sc S S Sc S S Sc S S Sc Sc S S Sc S S Sc S S Sc O O Ta In O O O O In Ta O O O O Ta In O O O O In Ta O O O O Ta In O O O O In Ta O O O O Ta In O O O O In Ta O O O O Ta In O O O O In Ta O O O O Ta In O O O O In Ta O O O O Ta In O O O O In Ta O O O O Ta In O O O O In Ta O O O O Ta In O O O O In Ta O O O O Ta In O O O O In Ta O O", "substrate_atoms": 80, "positions_from_the_learned_potential_A": [[-10.6, -3.0, 6.93], [-8.63, -1.59, 6.67], [-4.11, 1.59, 6.67], [-7.42, -3.01, 8.41], [-1.09, 1.5, 8.54], [-11.66, -1.5, 8.54], [-9.56, 0.0, 8.44], [-4.24, 1.57, 10.27], [-8.5, -1.57, 10.27], [-2.14, 3.01, 10.39], [-7.42, -3.01, 12.15], [-3.21, 4.45, 12.21], [-9.53, -4.45, 12.21], [-0.0, 0.0, 13.94], [-8.45, -1.55, 13.99], [-4.29, 1.55, 13.99], [-2.14, 3.01, 14.05], [-9.47, -4.54, 15.78], [-3.27, 4.54, 15.78], [-7.42, -3.01, 15.84], [-0.0, 0.0, 17.66], [-4.32, 1.53, 17.72], [-8.42, -1.53, 17.72], [-3.19, 0.0, 19.45], [-3.24, 4.56, 19.51], [-1.04, 1.46, 19.51], [-5.33, 3.01, 19.56], [-8.49, -1.44, 21.29], [-4.26, 1.44, 21.29], [-4.28, 6.02, 21.35], [-3.19, 0.03, 23.16], [-1.08, 1.46, 23.2], [-11.63, -1.48, 23.22], [-10.55, -3.0, 25.08], [-4.22, 1.46, 25.02], [-8.63, -1.3, 25.21], [-4.32, 5.98, 24.99], [-11.61, -1.44, 26.83], [-1.16, 1.34, 26.69], [-9.83, 0.52, 26.88], [-4.23, -3.0, 6.93], [-2.26, -1.59, 6.67], [-10.48, 1.59, 6.67], [-5.33, 3.01, 8.41], [-7.46, 1.5, 8.54], [-5.29, -1.5, 8.54], [-3.19, 0.0, 8.44], [-6.33, -4.45, 10.27], [-6.41, 4.45, 10.27], [-4.23, -3.01, 10.39], [-5.33, 3.01, 12.15], [-5.3, -1.57, 12.21], [-7.44, 1.57, 12.21], [-6.37, 0.0, 13.94], [-6.36, 4.47, 13.99], [-6.38, -4.47, 13.99], [-8.51, 3.01, 14.05], [-7.38, 1.48, 15.78], [-5.36, -1.48, 15.78], [-5.33, 3.01, 15.84], [-6.37, 0.0, 17.66], [-6.41, -4.49, 17.72], [-6.33, 4.49, 17.72], [-9.56, 0.0, 19.45], [-5.33, -1.46, 19.51], [-7.41, 1.46, 19.51], [-7.42, -3.01, 19.56], [-2.12, -1.44, 21.29], [-10.63, 1.44, 21.29], [-6.37, 0.0, 21.35], [-9.55, -0.02, 23.21], [-7.44, 1.4, 23.22], [-5.28, -1.43, 23.17], [-4.19, -2.95, 24.88], [-6.39, -4.43, 24.87], [-2.15, -1.5, 24.94], [-6.37, -0.06, 25.08], [-5.31, -1.68, 26.62], [-7.46, 1.52, 26.88], [-3.25, -0.07, 26.77], [-2.7, 0.55, 47.03], [-4.56, 4.09, 47.09], [-1.29, -0.52, 46.33], [-3.7, 2.29, 46.41], [-4.35, -2.22, 45.92], [-5.56, 1.7, 45.78], [-1.85, -1.26, 44.71], [-2.65, 2.59, 44.6], [-3.84, -1.68, 43.99], [-6.02, 1.28, 44.05], [-7.64, 2.24, 43.79], [-4.17, 0.36, 43.76], [-4.9, 2.58, 42.99], [-1.39, 0.72, 42.91], [-3.04, 1.62, 42.7], [-5.13, 4.63, 42.69], [-6.49, 0.32, 42.18], [-2.88, -1.65, 42.02], [-3.57, 1.07, 40.98], [-4.27, 5.1, 40.82], [-5.6, 0.82, 40.31], [-3.44, -2.19, 40.31], [-5.08, -1.27, 40.09], [-5.86, 2.89, 40.06], [-2.32, -0.95, 39.22], [-3.1, 3.2, 39.18], [-4.74, 4.13, 38.97], [-2.58, 1.11, 38.96], [-8.18, 2.85, 38.46], [-4.62, 0.86, 38.29], [-5.27, 3.59, 37.24], [-1.7, 1.6, 37.08], [-7.31, 3.34, 36.57], [-5.15, 0.32, 36.57], [-6.79, 1.25, 36.35], [-3.29, -0.62, 36.32], [-4.03, 1.57, 35.47], [-0.53, -0.3, 35.44], [-2.16, 0.63, 35.23], [-4.29, 3.62, 35.22], [-5.61, -0.65, 34.71], [-6.32, 3.38, 34.55], [-2.74, 0.09, 33.52], [-3.4, 4.11, 33.34], [-4.78, -0.19, 32.86], [-6.86, 2.82, 32.84], [-4.23, -2.29, 32.62], [-5.02, 1.86, 32.56], [-5.75, 4.09, 31.8], [-2.25, 2.23, 31.68], [-3.92, 3.13, 31.52], [-1.71, 0.13, 31.59], [-7.24, 1.87, 30.79], [-3.73, -0.22, 30.94], [-4.44, 2.82, 29.76], [-0.95, 0.5, 29.7], [-6.22, 2.31, 28.91], [-4.27, -1.0, 29.34], [-4.64, 0.53, 28.31], [-2.74, -1.61, 28.47], [-6.93, -2.46, 47.03], [-8.79, 1.08, 47.09], [-5.52, -3.53, 46.33], [-7.93, -0.72, 46.41], [-8.58, -5.23, 45.92], [-9.79, -1.31, 45.78], [-6.08, -4.27, 44.71], [-6.88, -0.42, 44.6], [-8.07, -4.69, 43.99], [-10.25, -1.72, 44.05], [-11.87, -0.77, 43.79], [-8.4, -2.65, 43.76], [-9.13, -0.43, 42.99], [-5.62, -2.29, 42.91], [-7.27, -1.39, 42.7], [-9.36, 1.62, 42.69], [-10.72, -2.69, 42.18], [-7.11, -4.65, 42.02], [-7.8, -1.94, 40.98], [-8.5, 2.09, 40.82], [-9.83, -2.18, 40.31], [-7.67, -5.2, 40.31], [-9.31, -4.28, 40.09], [-10.09, -0.12, 40.06], [-6.55, -3.96, 39.22], [-7.33, 0.19, 39.18], [-8.97, 1.12, 38.97], [-6.81, -1.9, 38.96], [-12.41, -0.16, 38.46], [-8.85, -2.15, 38.29], [-9.5, 0.58, 37.24], [-5.93, -1.41, 37.08], [-11.54, 0.33, 36.57], [-9.38, -2.69, 36.57], [-11.02, -1.76, 36.35], [-7.52, -3.63, 36.32], [-8.26, -1.44, 35.47], [-4.76, -3.31, 35.44], [-6.39, -2.38, 35.23], [-8.52, 0.62, 35.22], [-9.84, -3.66, 34.71], [-10.55, 0.37, 34.55], [-6.96, -2.9, 33.51], [-7.65, 1.1, 33.29], [-8.99, -3.18, 32.83], [-11.06, -0.18, 32.83], [-8.43, -5.28, 32.68], [-9.23, -1.14, 32.47], [-9.94, 1.08, 31.78], [-6.48, -0.76, 31.63], [-8.13, 0.19, 31.35], [-5.99, -2.89, 31.56], [-11.58, -1.14, 30.98], [-7.91, -3.38, 30.83], [-8.74, -0.26, 29.68], [-5.4, -2.41, 29.64], [-10.64, -1.13, 29.19], [-8.38, -4.12, 29.18], [-9.44, -2.71, 28.68], [-11.04, 1.06, 28.42]], "relaxed_positions_A": [[-10.6, -3.0, 6.93], [-8.63, -1.59, 6.67], [-4.11, 1.59, 6.67], [-7.42, -3.01, 8.41], [-1.09, 1.5, 8.54], [-11.66, -1.5, 8.54], [-9.56, 0.0, 8.44], [-4.24, 1.57, 10.27], [-8.5, -1.57, 10.27], [-2.14, 3.01, 10.39], [-7.42, -3.01, 12.15], [-3.21, 4.45, 12.21], [-9.53, -4.45, 12.21], [0.0, 0.0, 13.94], [-8.45, -1.55, 13.99], [-4.29, 1.55, 13.99], [-2.14, 3.01, 14.05], [-9.47, -4.54, 15.78], [-3.27, 4.54, 15.78], [-7.42, -3.01, 15.84], [0.0, 0.0, 17.66], [-4.32, 1.53, 17.72], [-8.42, -1.53, 17.72], [-3.19, 0.0, 19.45], [-3.24, 4.56, 19.51], [-1.04, 1.46, 19.51], [-5.33, 3.01, 19.56], [-8.49, -1.44, 21.29], [-4.26, 1.44, 21.29], [-4.28, 6.02, 21.35], [-3.19, 0.04, 23.15], [-1.08, 1.46, 23.21], [-11.63, -1.48, 23.23], [-10.54, -2.99, 25.05], [-4.22, 1.48, 25.02], [-8.63, -1.28, 25.21], [-4.32, 5.98, 24.99], [-11.61, -1.44, 26.82], [-1.14, 1.37, 26.7], [-9.81, 0.51, 26.9], [-4.23, -3.0, 6.93], [-2.26, -1.59, 6.67], [-10.48, 1.59, 6.67], [-5.33, 3.01, 8.41], [-7.46, 1.5, 8.54], [-5.29, -1.5, 8.54], [-3.19, 0.0, 8.44], [-6.33, -4.45, 10.27], [-6.41, 4.45, 10.27], [-4.23, -3.01, 10.39], [-5.33, 3.01, 12.15], [-5.3, -1.57, 12.21], [-7.44, 1.57, 12.21], [-6.37, 0.0, 13.94], [-6.36, 4.47, 13.99], [-6.38, -4.47, 13.99], [-8.51, 3.01, 14.05], [-7.38, 1.48, 15.78], [-5.36, -1.48, 15.78], [-5.33, 3.01, 15.84], [-6.37, 0.0, 17.66], [-6.41, -4.49, 17.72], [-6.33, 4.49, 17.72], [-9.56, 0.0, 19.45], [-5.33, -1.46, 19.51], [-7.41, 1.46, 19.51], [-7.42, -3.01, 19.56], [-2.12, -1.44, 21.29], [-10.63, 1.44, 21.29], [-6.37, 0.0, 21.35], [-9.55, -0.01, 23.19], [-7.43, 1.41, 23.24], [-5.29, -1.43, 23.19], [-4.19, -2.94, 24.9], [-6.38, -4.43, 24.89], [-2.15, -1.48, 24.97], [-6.38, -0.05, 25.08], [-5.3, -1.65, 26.65], [-7.46, 1.53, 26.89], [-3.25, -0.01, 26.8], [-2.7, 0.52, 47.04], [-4.56, 4.06, 47.11], [-1.3, -0.55, 46.34], [-3.7, 2.26, 46.42], [-4.36, -2.25, 45.93], [-5.57, 1.67, 45.79], [-1.85, -1.29, 44.72], [-2.65, 2.56, 44.61], [-3.84, -1.71, 44.0], [-6.03, 1.25, 44.07], [-7.64, 2.21, 43.8], [-4.18, 0.33, 43.78], [-4.9, 2.55, 43.0], [-1.4, 0.69, 42.93], [-3.05, 1.59, 42.72], [-5.13, 4.6, 42.71], [-6.49, 0.29, 42.2], [-2.88, -1.68, 42.03], [-3.57, 1.04, 41.0], [-4.28, 5.07, 40.83], [-5.61, 0.79, 40.33], [-3.45, -2.23, 40.32], [-5.09, -1.3, 40.11], [-5.86, 2.86, 40.07], [-2.32, -0.98, 39.23], [-3.11, 3.17, 39.19], [-4.74, 4.1, 38.98], [-2.58, 1.08, 38.97], [-8.19, 2.82, 38.47], [-4.62, 0.83, 38.3], [-5.28, 3.56, 37.26], [-1.7, 1.57, 37.09], [-7.32, 3.31, 36.59], [-5.16, 0.29, 36.58], [-6.79, 1.22, 36.36], [-3.29, -0.65, 36.33], [-4.03, 1.54, 35.49], [-0.53, -0.33, 35.45], [-2.17, 0.6, 35.24], [-4.29, 3.59, 35.23], [-5.62, -0.68, 34.73], [-6.33, 3.35, 34.56], [-2.74, 0.06, 33.54], [-3.39, 4.07, 33.36], [-4.79, -0.22, 32.86], [-6.87, 2.79, 32.85], [-4.24, -2.32, 32.65], [-5.01, 1.83, 32.59], [-5.75, 4.06, 31.82], [-2.25, 2.19, 31.69], [-3.92, 3.1, 31.53], [-1.72, 0.1, 31.59], [-7.24, 1.85, 30.82], [-3.74, -0.25, 30.94], [-4.43, 2.82, 29.77], [-0.93, 0.47, 29.71], [-6.22, 2.32, 28.92], [-4.28, -1.02, 29.33], [-4.62, 0.55, 28.33], [-2.73, -1.61, 28.51], [-6.93, -2.49, 47.04], [-8.79, 1.05, 47.11], [-5.53, -3.56, 46.34], [-7.93, -0.75, 46.42], [-8.59, -5.26, 45.93], [-9.8, -1.34, 45.79], [-6.08, -4.3, 44.72], [-6.88, -0.45, 44.61], [-8.07, -4.72, 44.0], [-10.26, -1.75, 44.07], [-11.87, -0.8, 43.8], [-8.41, -2.68, 43.78], [-9.13, -0.46, 43.0], [-5.63, -2.32, 42.93], [-7.28, -1.42, 42.72], [-9.36, 1.59, 42.71], [-10.72, -2.72, 42.2], [-7.11, -4.68, 42.03], [-7.8, -1.97, 41.0], [-8.51, 2.06, 40.83], [-9.84, -2.21, 40.33], [-7.68, -5.23, 40.32], [-9.32, -4.31, 40.11], [-10.09, -0.15, 40.07], [-6.55, -3.99, 39.23], [-7.34, 0.16, 39.19], [-8.97, 1.09, 38.98], [-6.81, -1.93, 38.97], [-12.42, -0.19, 38.47], [-8.85, -2.18, 38.3], [-9.51, 0.55, 37.26], [-5.93, -1.44, 37.09], [-11.55, 0.3, 36.59], [-9.39, -2.72, 36.58], [-11.02, -1.79, 36.36], [-7.52, -3.66, 36.33], [-8.26, -1.47, 35.49], [-4.76, -3.34, 35.45], [-6.4, -2.41, 35.24], [-8.52, 0.59, 35.23], [-9.85, -3.69, 34.73], [-10.56, 0.34, 34.56], [-6.96, -2.93, 33.52], [-7.64, 1.06, 33.3], [-8.98, -3.21, 32.83], [-11.06, -0.21, 32.84], [-8.43, -5.31, 32.7], [-9.22, -1.16, 32.48], [-9.95, 1.06, 31.79], [-6.48, -0.79, 31.6], [-8.14, 0.16, 31.34], [-6.0, -2.91, 31.55], [-11.59, -1.16, 31.01], [-7.91, -3.41, 30.83], [-8.76, -0.27, 29.67], [-5.36, -2.48, 29.64], [-10.68, -1.13, 29.19], [-8.4, -4.13, 29.17], [-9.49, -2.72, 28.73], [-11.05, 1.04, 28.42]], "largest_force_eV_per_A": 0.068}, "notes_on_the_results": {"warnings": ["The joined cell has rearranged, moving an atom of O in InTaO₄ by 1.5 Å, and another search could end elsewhere."]}, "run_times": ["structure search with the learned potential PET-MAD and D3 (200 atoms): 604 s on 16 vCPUs (AMD EPYC).", "r²SCAN+rVV10 potentials and edges of a bulk crystal in our DFT code, 2 runs (12 to 20 atoms): 5 to 6 s each on 16 vCPUs (AMD EPYC).", "HSE06 band edges of a bulk crystal in our DFT code (20 atoms): 10 s on 60 vCPUs (AMD EPYC).", "HSE06 band edges of a bulk crystal in our DFT code (12 atoms): 8 s on 16 vCPUs (AMD EPYC).", "r²SCAN+rVV10 relaxation of a slab in our DFT code, 3 runs (80 to 200 atoms): 18 to 613 s each on 16 vCPUs (AMD EPYC, Intel Xeon).", "r²SCAN+rVV10 single point of a slab in our DFT code, 3 runs (80 to 200 atoms): 33 to 255 s each on 16 vCPUs (AMD EPYC, Intel Xeon)."]}